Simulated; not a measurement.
{"material": "amorphous Sb₂₂Ge₁₉Se₅₉", "family": "chalcogenide glasses", "design": {"Ge": 19, "As": 0, "Sb": 22, "Si": 0, "Ga": 0, "chalcogens": {"Se": 100}}, "nominal_atomic_percent": {"Sb": 22, "Ge": 19, "Se": 59.0}, "method": "One small cell of this glass, which a learned potential quenched from the melt. r²SCAN-D3 in the DFT code relaxed the atoms without spin, in a cell whose volume the potential had set, and HSE06 was run on the result. A gap lies between a cell's highest filled and lowest empty levels at Γ. The gap without tail states leaves about four orbitals per hundred atoms out of each band. The formation energy is from the elements' crystals, with no correction. The quench is many orders of magnitude faster than any real melt's, and the glass has no hydrogen or pores, so a deposited film may be denser or lighter. This composition may crystallise or unmix when it is really melted. In tests r²SCAN-D3 lowered the potential's resting cells by 20 to 75 meV/atom, so the potential's structures are approximate.", "check_against_measurements": "None of these values has been checked against measurements.", "atoms_in_the_cell": {"Ge": 15, "Sb": 18, "Se": 48}, "shows_crystalline_order": false, "formation_energy_ev_per_atom": -0.179, "r2scan_gap_ev": 0.549, "r2scan_gap_without_tail_states_ev": 1.577, "hse06_gap_ev": 0.812, "hse06_gap_without_tail_states_ev": 2.0, "relaxation": {"converged": true, "steps": 18, "energy_change_ev": -2.398, "largest_force_left_ev_per_angstrom": 0.029}, "structure_from_the_learned_potential": {"cubic_cell_side_angstrom": 13.53, "positions_angstrom": {"Ge": [[0.372, 0.034, 9.218], [11.892, 8.404, 7.447], [2.747, 8.621, 5.664], [7.775, 2.549, 3.889], [5.787, 8.056, 12.762], [4.612, 2.654, 0.969], [8.284, 2.774, 8.888], [9.4, 8.121, 12.744], [2.349, 8.99, 12.15], [0.489, 6.205, 0.489], [6.057, 10.129, 5.647], [4.704, 11.01, 10.928], [9.134, 9.776, 6.063], [0.97, 3.6, 2.502], [3.756, 10.842, 0.948]], "Sb": [[1.413, 6.937, 9.171], [11.042, 2.122, 11.02], [4.31, 2.583, 8.989], [8.092, 5.587, 1.356], [10.23, 11.241, 9.444], [11.041, 2.894, 2.793], [12.602, 9.623, 0.959], [7.404, 13.289, 6.258], [7.494, 5.034, 4.877], [3.415, 5.109, 11.776], [12.504, 12.515, 3.748], [7.884, 5.532, 11.055], [7.149, 13.374, 1.919], [13.478, 10.568, 7.066], [0.499, 6.283, 4.872], [2.16, 0.648, 6.407], [1.326, 0.183, 1.036], [7.821, 13.322, 11.74]], "Se": [[2.614, 1.877, 2.674], [10.283, 1.524, 8.576], [0.742, 8.889, 4.402], [10.818, 9.975, 12.571], [4.181, 8.47, 10.691], [1.34, 11.828, 2.812], [7.91, 10.732, 4.233], [11.01, 10.673, 2.736], [5.173, 12.016, 6.757], [3.347, 2.601, 12.392], [9.809, 1.631, 4.769], [5.935, 10.554, 13.107], [2.027, 5.724, 2.656], [13.199, 11.308, 9.642], [13.279, 3.785, 0.491], [6.525, 2.185, 7.354], [13.188, 0.872, 7.128], [1.277, 4.661, 10.396], [5.026, 0.228, 0.527], [7.496, 2.39, 11.139], [9.681, 5.448, 3.488], [2.8, 6.296, 6.151], [12.268, 0.558, 1.662], [2.829, 3.095, 6.924], [7.684, 8.3, 11.013], [2.714, 13.292, 8.834], [12.782, 6.233, 7.838], [10.403, 13.364, 12.059], [4.506, 9.158, 4.156], [8.115, 2.266, 1.48], [10.318, 8.628, 9.199], [7.629, 12.115, 9.464], [8.83, 5.095, 8.677], [10.592, 8.037, 5.467], [2.49, 11.395, 12.23], [10.234, 5.957, 12.217], [4.89, 5.084, 9.588], [0.313, 8.133, 11.316], [7.261, 8.846, 7.237], [10.452, 11.651, 6.817], [0.058, 1.434, 11.072], [6.042, 0.841, 4.152], [8.311, 8.201, 1.32], [13.124, 3.193, 4.401], [2.947, 8.425, 0.831], [2.444, 9.827, 7.672], [12.099, 7.186, 1.704], [5.97, 5.568, 2.877]]}}, "structure_relaxed_by_dft": {"cubic_cell_side_angstrom": 13.53, "positions_angstrom": {"Ge": [[0.43, 0.04, 9.174], [11.868, 8.334, 7.555], [2.709, 8.651, 5.55], [7.927, 2.348, 3.879], [5.509, 8.185, 12.778], [4.905, 2.614, 0.565], [8.46, 3.052, 9.126], [9.066, 8.175, 13.08], [2.21, 9.183, 11.867], [0.576, 6.191, 0.33], [6.025, 10.248, 5.747], [4.731, 11.344, 11.159], [9.072, 9.581, 6.157], [1.165, 3.515, 2.328], [3.405, 10.977, 0.967]], "Sb": [[1.553, 6.805, 9.104], [11.124, 2.172, 11.131], [4.434, 2.635, 8.823], [7.453, 5.642, 1.471], [10.171, 10.952, 9.749], [11.231, 2.663, 2.67], [12.519, 9.671, 1.053], [7.485, 13.378, 6.343], [7.612, 4.789, 4.923], [3.324, 4.789, 11.594], [12.342, 12.691, 3.715], [7.668, 5.637, 11.271], [7.781, 13.305, 1.148], [13.329, 10.562, 6.974], [0.556, 6.24, 4.668], [2.362, 0.46, 6.403], [1.547, 0.32, 0.934], [7.737, 13.417, 11.705]], "Se": [[3.021, 2.035, 2.315], [10.472, 1.951, 8.601], [0.733, 8.823, 4.273], [10.424, 10.082, 12.959], [4.212, 8.848, 10.529], [1.263, 12.163, 2.865], [7.939, 10.889, 4.453], [11.228, 10.427, 3.151], [5.263, 12.122, 6.984], [3.565, 2.257, 12.018], [9.996, 1.73, 4.902], [5.789, 10.597, 13.325], [2.069, 5.74, 2.469], [13.34, 11.302, 9.5], [13.278, 3.703, 0.474], [6.842, 2.384, 7.478], [13.365, 0.871, 7.059], [1.195, 4.469, 10.187], [5.212, 0.173, 0.75], [7.781, 2.766, 11.369], [9.413, 5.503, 3.192], [2.848, 6.302, 5.967], [11.554, 0.308, 1.577], [3.275, 2.905, 6.517], [7.602, 8.4, 11.186], [2.793, 13.39, 8.936], [12.954, 6.226, 7.685], [10.344, 13.378, 11.868], [4.497, 9.414, 4.173], [8.31, 2.341, 1.475], [10.333, 8.329, 9.352], [7.644, 11.493, 9.752], [8.76, 5.395, 8.927], [10.527, 7.814, 5.615], [2.243, 11.579, 12.293], [9.873, 5.958, 12.746], [4.85, 5.146, 9.451], [0.263, 8.172, 10.989], [7.114, 8.707, 7.2], [10.344, 11.374, 7.09], [0.061, 1.3, 11.12], [6.244, 0.705, 4.27], [7.711, 8.254, 1.498], [13.454, 2.828, 4.227], [2.671, 8.444, 0.516], [2.369, 9.875, 7.506], [12.159, 7.181, 1.569], [5.678, 5.538, 3.396]]}}, "run_times": ["a learned potential's quench at 0.5 K/ps in LAMMPS, 4 melts to a run, 4 runs (400 atoms): 4,981 to 7,204 s each on 4 vCPUs (AMD EPYC).", "a learned potential's quench of 6 small cells in LAMMPS (80 atoms): 250 s on 4 vCPUs (AMD EPYC).", "r²SCAN-D3 relaxation, 6 runs (80 to 83 atoms): 109 to 357 s each on 16 vCPUs (AMD EPYC).", "r²SCAN-D3 single point, 6 runs (80 to 83 atoms): 10 to 28 s each on 16 vCPUs (AMD EPYC, Intel Xeon).", "HSE06 single point, 6 runs (80 to 83 atoms): 29 to 88 s each on 16 vCPUs (AMD EPYC, Intel Xeon)."]}